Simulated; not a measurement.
{"material": "Fm-3m BaSe(100) on P-3m1 BaMg₂Sb₂(10-11)", "family": "junctions of semiconductors and insulators", "design": {"substrate": "BaMg2Sb2", "film": "BaSe", "fit": 1}, "method": "One abrupt interface between two stoichiometric slabs in vacuum, at 0 K, with the film strained to the substrate. Indices are on the axes of each space group's standard setting. Each crystal was relaxed beforehand in r²SCAN+rVV10 in VASP. The learned potential PET-MAD ranked its faces and endings, and with D3 chose the arrangement, and but for magnetic metals and some other magnets set the film's thinning and inner displacements and each slab's far face, which DFT holds as they are. r²SCAN+rVV10 in our DFT code (PAW, 480 eV, dipole correction) relaxed up to 6 Å on each side of the interface, and the same atoms of each slab alone, for up to three pairs of endings. The values are those of the pair with the highest work of separation less the cost of its two cuts, which is the potential's less what the bare slabs gain in DFT. Band edges are those of the unstrained bulk crystals in HSE06, plus any spin–orbit shift from r²SCAN in VASP, lined up by the atoms' potentials in each slab's middle, and followed to the interface along any field there.", "check_against_measurements": {"summary": "The valence offsets were compared with published measurements on 103 pairs, whatever face was measured, and the conduction offsets on 40, many of them derived from measured gaps. They were 0.91 and 0.93 eV off (root mean square). Half of the valence offsets were within 0.38 eV, but 19 missed by over 1 eV, and the worst by 3.9 eV. Sorted afterwards, those with a face that is said to be made neutral by a partly filled plane, or with a warning of a field, did no better than predicting no change, and those with a gap of over 6 eV were about 1.2 eV off. The work and the dipole are unchecked. About a fifth of the library was added after this comparison: most of its magnets, ordered alloys and semimetals, every crystal of over 24 atoms, and those with Pr, Nd or a noble gas.", "properties": {"valence offset": {"bar": "missed, with a mean error in a change of 0.92 eV, against a bar of 0.35 and 1.76 for predicting no change", "least_change_taken_as_resolved": "0.95 eV"}, "conduction offset": {"bar": "missed, with a mean error in a change of 0.70 eV, against a bar of 0.35 and 1.42 for predicting no change", "least_change_taken_as_resolved": "0.95 eV"}}}, "known_limit": "Our DFT code often warns that a k-mesh, which is shifted off Γ, lacks the crystal's symmetry. For 107 bulk crystals with that warning, the HSE06 gaps were within 0.1 eV of VASP's. Its effect on the slabs is untested.", "warnings": ["Nothing tests how far the two crystals would react in time, or whether this interface could be grown. Other faces, endings or oxygen contents can give very different values."], "substrate": {"formula": "BaMg2Sb2", "space_group": "P-3m1", "lattice_lengths_A": [4.776, 4.776, 8.149], "face": "(10-11)", "cells_in_the_ending": 1, "outer_planes_before_relaxing": "Mg, BaSb at 1.0 Å, Sb at 1.3 Å, Mg at 2.1 Å", "on_the_relaxed_bare_face": "each element's outermost atom lies at a depth of 0.0 Å for Mg, 0.3 Å for Sb and 0.6 Å for Ba", "hse06_gap_eV": 1.17, "r2scan_rvv10_gap_without_spin_orbit_coupling_eV": 1.16, "spin_orbit_coupling_included": true, "bare_ionisation_energy_eV": 3.87, "bare_electron_affinity_eV": 2.7}, "film": {"formula": "BaSe", "space_group": "Fm-3m", "lattice_lengths_A": [6.609, 6.609, 6.609], "face": "(100)", "cells_in_the_ending": 1, "outer_planes_before_relaxing": "BaSe, BaSe at 3.3 Å", "on_the_relaxed_bare_face": "each element's outermost atom lies at a depth of 0.0 Å for Se and 0.0 Å for Ba", "note": "The lattice lengths are the unstrained crystal's, and the bare levels the strained film's.", "hse06_gap_eV": 2.67, "r2scan_rvv10_gap_without_spin_orbit_coupling_eV": 2.31, "spin_orbit_coupling_included": true, "bare_ionisation_energy_eV": 4.75, "bare_electron_affinity_eV": 2.09}, "fit": "4 cells of BaSe(100) on 2 of BaMg₂Sb₂(10-11), with [011] along [1-210], in 87.3 Å² and 108 atoms; the film is strained by +2.2% and −2.2% in the plane and +0.2% along its normal", "values": {"valence_offset_eV": -1.64, "conduction_offset_eV": -0.14, "work_of_separation_J_per_m2": 0.72, "shortest_distance_across_A": 2.68, "interface_dipole_eV": -0.76, "alignment": "between types I and II, as the two conduction edges are nearly level"}, "standard_errors": {}, "definitions": {"valence_offset_eV": "The film's valence edge less the substrate's.", "conduction_offset_eV": "The film's conduction edge less the substrate's.", "work_of_separation_J_per_m2": "The energy to part the interface into two relaxed slabs, with the film still strained.", "shortest_distance_across_A": "The shortest distance between an atom of the substrate and one of the film.", "interface_dipole_eV": "How far joining raises the film's levels against the substrate's, from where a common vacuum level puts them."}, "search": ["the learned potential PET-MAD, with D3's dispersion, relaxed 32 placings, and has a work of separation of 0.78 J/m² for this one", "BaMg₂Sb₂ ends, before relaxing and in one cell of its face, in Mg, BaSb at 1.0 Å, Sb at 1.3 Å, Mg at 2.1 Å", "BaSe ends, before relaxing and in one cell of its face, in BaSe, BaSe at 3.3 Å"], "other_endings": [], "bonding": "shortest distance across 2.68 Å (Se–Mg, the film's atom first); contacts within 1.17 times their covalent radii and 0.7 Å of both atoms' shortest: Se–Mg 2.3 per nm² at 2.68 Å, Se–Ba 2.3 per nm² at 3.48 Å, Ba–Sb 4.6 per nm² at 3.51–3.67 Å", "structure": {"cell_A": [[4.776, 0.0, 0.0], [0.0, 18.277, 0.0], [0.0, 0.0, 53.76]], "symbols": "Mg Sb Ba Sb Mg Mg Sb Ba Sb Mg Mg Sb Ba Sb Mg Mg Sb Ba Sb Mg Mg Sb Ba Sb Mg Mg Sb Ba Sb Mg Mg Sb Ba Sb Mg Mg Sb Ba Sb Mg Mg Sb Ba Sb Mg Mg Sb Ba Sb Mg Mg Sb Ba Sb Mg Mg Sb Ba Sb Mg Ba Se Ba Se Ba Se Ba Se Ba Se Ba Se Ba Se Ba Se Ba Se Ba Se Ba Se Ba Se Ba Se Ba Se Ba Se Ba Se Ba Se Ba Se Ba Se Ba Se Ba Se Ba Se Ba Se Ba Se", "substrate_atoms": 60, "positions_from_the_learned_potential_A": [[2.39, 4.94, 7.39], [0.0, 6.35, 7.74], [2.39, 8.93, 7.97], [2.39, 2.32, 8.22], [0.0, 3.67, 9.12], [0.0, 6.78, 10.61], [2.39, 8.21, 11.42], [2.39, 1.65, 11.69], [4.78, 4.23, 11.93], [2.39, 5.63, 12.76], [2.39, 8.68, 14.31], [2.39, 0.95, 15.14], [0.0, 3.52, 15.38], [2.39, 6.1, 15.62], [0.0, 7.5, 16.45], [2.39, 1.41, 17.99], [0.0, 2.82, 18.83], [2.39, 5.39, 19.07], [4.78, 7.97, 19.31], [0.0, 0.24, 20.14], [4.78, 3.29, 21.68], [2.39, 4.69, 22.52], [0.03, 7.26, 22.78], [4.7, 0.7, 22.99], [2.29, 2.11, 23.79], [2.33, 5.2, 25.32], [0.05, 6.57, 26.26], [4.52, 0.02, 26.51], [2.07, 2.6, 26.61], [4.41, 4.0, 27.37], [0.0, 14.08, 7.39], [2.39, 15.48, 7.74], [0.0, 18.07, 7.97], [0.0, 11.46, 8.22], [2.39, 12.81, 9.12], [2.39, 15.92, 10.61], [0.0, 17.35, 11.42], [0.0, 10.79, 11.69], [2.39, 13.36, 11.93], [0.0, 14.77, 12.76], [4.78, 17.82, 14.31], [0.0, 10.09, 15.14], [2.39, 12.66, 15.38], [4.78, 15.24, 15.62], [2.39, 16.64, 16.45], [4.78, 10.55, 17.99], [2.39, 11.96, 18.83], [-0.0, 14.53, 19.07], [2.39, 17.11, 19.31], [2.39, 9.38, 20.14], [2.39, 12.42, 21.68], [0.0, 13.83, 22.52], [2.36, 16.4, 22.78], [2.46, 9.84, 22.99], [0.1, 11.25, 23.79], [0.07, 14.34, 25.33], [2.34, 15.71, 26.26], [2.65, 9.17, 26.51], [0.32, 11.73, 26.61], [2.76, 13.14, 27.37], [3.61, 8.89, 46.35], [1.22, 11.17, 46.37], [1.22, 11.17, 43.12], [3.61, 8.89, 43.12], [3.61, 8.88, 39.8], [1.22, 11.16, 39.8], [1.22, 11.16, 36.49], [3.61, 8.88, 36.49], [3.56, 8.86, 33.18], [1.17, 11.17, 33.23], [0.96, 11.14, 30.02], [3.41, 8.91, 29.84], [3.61, 4.32, 46.35], [1.22, 6.6, 46.37], [1.22, 6.6, 43.12], [3.61, 4.32, 43.12], [3.61, 4.31, 39.8], [1.22, 6.6, 39.8], [1.22, 6.6, 36.49], [3.61, 4.31, 36.49], [3.64, 4.33, 33.21], [1.21, 6.6, 33.12], [1.2, 6.61, 29.76], [3.82, 4.27, 29.96], [3.61, 18.02, 46.35], [1.22, 2.03, 46.37], [1.22, 2.03, 43.12], [3.61, 18.03, 43.12], [3.61, 18.02, 39.8], [1.22, 2.03, 39.8], [1.22, 2.03, 36.49], [3.61, 18.02, 36.49], [3.65, 18.0, 33.18], [1.26, 2.03, 33.23], [1.46, 2.0, 30.02], [3.78, 18.05, 29.84], [3.61, 13.45, 46.35], [1.22, 15.74, 46.37], [1.22, 15.74, 43.12], [3.61, 13.46, 43.12], [3.61, 13.45, 39.8], [1.22, 15.73, 39.8], [1.22, 15.73, 36.49], [3.61, 13.45, 36.49], [3.56, 13.46, 33.21], [1.22, 15.74, 33.12], [1.24, 15.76, 29.77], [3.37, 13.41, 29.96]], "relaxed_positions_A": [[2.39, 4.94, 7.39], [0.0, 6.35, 7.74], [2.39, 8.93, 7.97], [2.39, 2.32, 8.22], [0.0, 3.67, 9.12], [0.0, 6.78, 10.61], [2.39, 8.21, 11.42], [2.39, 1.65, 11.69], [4.78, 4.23, 11.93], [2.39, 5.63, 12.76], [2.39, 8.68, 14.31], [2.39, 0.95, 15.14], [0.0, 3.52, 15.38], [2.39, 6.1, 15.62], [0.0, 7.5, 16.45], [2.39, 1.41, 17.99], [0.0, 2.82, 18.83], [2.39, 5.39, 19.07], [4.78, 7.97, 19.31], [0.0, 0.24, 20.14], [4.78, 3.29, 21.68], [2.39, 4.69, 22.52], [0.03, 7.26, 22.77], [4.7, 0.7, 23.0], [2.29, 2.11, 23.79], [2.34, 5.21, 25.32], [0.05, 6.58, 26.28], [4.52, 0.04, 26.49], [2.07, 2.6, 26.62], [4.4, 4.01, 27.39], [0.0, 14.08, 7.39], [2.39, 15.48, 7.74], [0.0, 18.07, 7.97], [0.0, 11.46, 8.22], [2.39, 12.81, 9.12], [2.39, 15.92, 10.61], [0.0, 17.35, 11.42], [0.0, 10.79, 11.69], [2.39, 13.36, 11.93], [0.0, 14.77, 12.76], [4.78, 17.82, 14.31], [0.0, 10.09, 15.14], [2.39, 12.66, 15.38], [4.78, 15.24, 15.62], [2.39, 16.64, 16.45], [4.78, 10.55, 17.99], [2.39, 11.96, 18.83], [0.0, 14.53, 19.07], [2.39, 17.11, 19.31], [2.39, 9.38, 20.14], [2.39, 12.42, 21.68], [0.0, 13.83, 22.52], [2.36, 16.4, 22.77], [2.46, 9.83, 23.0], [0.1, 11.25, 23.79], [0.06, 14.35, 25.32], [2.35, 15.72, 26.28], [2.65, 9.18, 26.49], [0.32, 11.74, 26.62], [2.77, 13.15, 27.39], [3.6, 8.89, 46.37], [1.21, 11.17, 46.39], [1.22, 11.17, 43.14], [3.6, 8.89, 43.14], [3.6, 8.88, 39.82], [1.21, 11.17, 39.82], [1.21, 11.17, 36.51], [3.6, 8.88, 36.51], [3.56, 8.86, 33.19], [1.16, 11.17, 33.26], [0.96, 11.14, 30.02], [3.42, 8.91, 29.88], [3.6, 4.32, 46.37], [1.21, 6.6, 46.39], [1.22, 6.6, 43.14], [3.6, 4.32, 43.14], [3.6, 4.31, 39.82], [1.21, 6.6, 39.82], [1.21, 6.6, 36.51], [3.6, 4.31, 36.51], [3.64, 4.33, 33.22], [1.21, 6.6, 33.16], [1.2, 6.6, 29.77], [3.81, 4.28, 29.98], [3.6, 18.03, 46.37], [1.21, 2.04, 46.39], [1.22, 2.03, 43.14], [3.6, 18.03, 43.14], [3.6, 18.02, 39.82], [1.21, 2.03, 39.82], [1.21, 2.03, 36.51], [3.6, 18.02, 36.51], [3.64, 18.0, 33.19], [1.26, 2.03, 33.26], [1.46, 2.0, 30.02], [3.77, 18.05, 29.88], [3.6, 13.46, 46.37], [1.21, 15.74, 46.39], [1.22, 15.74, 43.14], [3.6, 13.46, 43.14], [3.6, 13.45, 39.82], [1.21, 15.74, 39.82], [1.21, 15.74, 36.51], [3.6, 13.45, 36.51], [3.56, 13.47, 33.22], [1.21, 15.74, 33.16], [1.23, 15.75, 29.77], [3.38, 13.42, 29.98]], "largest_force_eV_per_A": 0.046}, "run_times": ["structure search with the learned potential PET-MAD and D3 (108 atoms): 103 s on 16 vCPUs (Intel Xeon).", "r²SCAN+rVV10 potentials and edges of a bulk crystal in our DFT code, 2 runs (2 to 5 atoms): 6 to 7 s each on 16 vCPUs (AMD EPYC, Intel Xeon).", "HSE06 band edges of a bulk crystal in our DFT code, 2 runs (2 to 5 atoms): 6 to 8 s each on 16 vCPUs (AMD EPYC).", "r²SCAN+rVV10 relaxation of a slab in our DFT code, 3 runs (48 to 108 atoms): 60 to 404 s each on 16 vCPUs (AMD EPYC).", "r²SCAN+rVV10 single point of a slab in our DFT code, 3 runs (48 to 108 atoms): 63 to 425 s each on 16 vCPUs (AMD EPYC)."]}